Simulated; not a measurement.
{"material": "R-3m CaCN₂(01-12) on Pa-3 ZnSe₂(110)", "family": "junctions of semiconductors and insulators", "design": {"substrate": "ZnSe2", "film": "CaCN2", "fit": 1}, "method": "One abrupt interface between two stoichiometric slabs in vacuum, at 0 K, with the film strained to the substrate. Indices are on the axes of each space group's standard setting. Each crystal was relaxed beforehand in r²SCAN+rVV10 in VASP. The learned potential PET-MAD ranked its faces and endings, and with D3 chose the arrangement, and but for magnetic metals and some other magnets set the film's thinning and inner displacements and each slab's far face, which DFT holds as they are. r²SCAN+rVV10 in our DFT code (PAW, 480 eV, dipole correction) relaxed up to 6 Å on each side of the interface, and the same atoms of each slab alone, for up to three pairs of endings. The values are those of the pair with the highest work of separation less the cost of its two cuts, which is the potential's less what the bare slabs gain in DFT. Band edges are those of the unstrained bulk crystals in HSE06, plus any spin–orbit shift from r²SCAN in VASP, lined up by the atoms' potentials in each slab's middle, and followed to the interface along any field there.", "check_against_measurements": {"summary": "The valence offsets were compared with published measurements on 103 pairs, whatever face was measured, and the conduction offsets on 40, many of them derived from measured gaps. They were 0.91 and 0.93 eV off (root mean square). Half of the valence offsets were within 0.38 eV, but 19 missed by over 1 eV, and the worst by 3.9 eV. Sorted afterwards, those with a face that is said to be made neutral by a partly filled plane, or with a warning of a field, did no better than predicting no change, and those with a gap of over 6 eV were about 1.2 eV off. The work and the dipole are unchecked. About a fifth of the library was added after this comparison: most of its magnets, ordered alloys and semimetals, every crystal of over 24 atoms, and those with Pr, Nd or a noble gas.", "properties": {"valence offset": {"bar": "missed, with a mean error in a change of 0.92 eV, against a bar of 0.35 and 1.76 for predicting no change", "least_change_taken_as_resolved": "0.95 eV"}, "conduction offset": {"bar": "missed, with a mean error in a change of 0.70 eV, against a bar of 0.35 and 1.42 for predicting no change", "least_change_taken_as_resolved": "0.95 eV"}}}, "known_limit": "Our DFT code often warns that a k-mesh, which is shifted off Γ, lacks the crystal's symmetry. For 107 bulk crystals with that warning, the HSE06 gaps were within 0.1 eV of VASP's. Its effect on the slabs is untested.", "warnings": ["Nothing tests how far the two crystals would react in time, or whether this interface could be grown. Other faces, endings or oxygen contents can give very different values."], "caution": "Some of these results are doubtful; see the notes after them.", "substrate": {"formula": "ZnSe2", "space_group": "Pa-3", "lattice_lengths_A": [6.28, 6.28, 6.28], "face": "(110)", "cells_in_the_ending": 1, "outer_planes_before_relaxing": "Se, Zn₂Se₂ at 1.0 Å, Se₂ at 2.1 Å (the cut goes through a plane of Se₂, and leaves it partly filled, with Se)", "on_the_relaxed_bare_face": "each element's outermost atom lies at a depth of 0.0 Å for Se and 1.4 Å for Zn", "hse06_gap_eV": 1.65, "r2scan_rvv10_gap_without_spin_orbit_coupling_eV": 1.12, "spin_orbit_coupling_included": true, "bare_ionisation_energy_eV": 5.48, "bare_electron_affinity_eV": 3.83}, "film": {"formula": "CaCN2", "space_group": "R-3m", "lattice_lengths_A": [3.667, 3.667, 14.834], "face": "(01-12)", "cells_in_the_ending": 1, "outer_planes_before_relaxing": "N, CaC at 0.5 Å, N at 1.0 Å, N at 2.9 Å", "on_the_relaxed_bare_face": "each element's outermost atom lies at a depth of 0.0 Å for N, 0.5 Å for C and 0.6 Å for Ca", "note": "The lattice lengths are the unstrained crystal's, and the bare levels the strained film's.", "hse06_gap_eV": 4.85, "r2scan_rvv10_gap_without_spin_orbit_coupling_eV": 3.92, "spin_orbit_coupling_included": false, "bare_ionisation_energy_eV": 5.66, "bare_electron_affinity_eV": 0.81}, "fit": "3 cells of CaCN₂(01-12) on 1 of ZnSe₂(110), with [20-2-1] along [001], in 55.8 Å² and 144 atoms; the film is strained by −1.1% and −4.7% in the plane and +5.1% along its normal", "values": {"valence_offset_eV": -0.97, "conduction_offset_eV": 2.23, "work_of_separation_J_per_m2": 0.5, "shortest_distance_across_A": 2.06, "interface_dipole_eV": -0.79, "alignment": "straddling (type I), with the lower conduction edge in ZnSe₂ and the higher valence edge in ZnSe₂"}, "standard_errors": {}, "definitions": {"valence_offset_eV": "The film's valence edge less the substrate's.", "conduction_offset_eV": "The film's conduction edge less the substrate's.", "work_of_separation_J_per_m2": "The energy to part the interface into two relaxed slabs, with the film still strained.", "shortest_distance_across_A": "The shortest distance between an atom of the substrate and one of the film.", "interface_dipole_eV": "How far joining raises the film's levels against the substrate's, from where a common vacuum level puts them."}, "search": ["the learned potential PET-MAD, with D3's dispersion, relaxed 32 placings, and has a work of separation of 0.52 J/m² for this one", "ZnSe₂ ends, before relaxing and in one cell of its face, in Se, Zn₂Se₂ at 1.0 Å, Se₂ at 2.1 Å (the cut goes through a plane of Se₂, and leaves it partly filled, with Se)", "CaCN₂ ends, before relaxing and in one cell of its face, in N, CaC at 0.5 Å, N at 1.0 Å, N at 2.9 Å"], "other_endings": [], "bonding": "shortest distance across 2.06 Å (N–Zn, the film's atom first); contacts within 1.17 times their covalent radii and 0.7 Å of both atoms' shortest: N–Zn 1.8 per nm² at 2.06 Å, Ca–Se 3.6 per nm² at 2.84–3.22 Å", "structure": {"cell_A": [[6.28, 0.0, 0.0], [0.0, 8.881, 0.0], [0.0, 0.0, 56.0]], "symbols": "Se Zn Zn Se Se Se Se Zn Zn Se Se Se Se Zn Zn Se Se Se Se Zn Zn Se Se Se Se Zn Zn Se Se Se Se Zn Zn Se Se Se Se Zn Zn Se Se Se Se Zn Zn Se Se Se Se Zn Zn Se Se Se Se Zn Zn Se Se Se N Ca C N N Ca C N N Ca C N N Ca C N N Ca C N N Ca C N N Ca C N N Ca C N N Ca C N N Ca C N N Ca C N N Ca C N N Ca C N N Ca C N N Ca C N N Ca C N N Ca C N N Ca C N N Ca C N N Ca C N N Ca C N", "substrate_atoms": 60, "positions_from_the_learned_potential_A": [[5.27, 6.66, 6.54], [3.24, 2.3, 8.03], [3.23, 6.68, 7.88], [5.52, 1.34, 7.45], [0.81, 3.15, 7.52], [0.6, 6.74, 8.31], [3.87, 4.52, 8.92], [6.22, 0.06, 9.6], [0.17, 4.4, 9.69], [2.38, 0.93, 9.87], [3.82, 7.94, 9.92], [2.46, 4.44, 10.84], [5.61, 2.23, 11.05], [3.14, 6.66, 12.03], [3.14, 2.22, 12.03], [5.6, 5.69, 12.03], [0.68, 7.63, 12.03], [0.68, 2.22, 13.0], [3.82, 0.0, 13.28], [0.0, 4.44, 14.25], [0.0, 0.0, 14.25], [2.46, 5.41, 14.25], [3.82, 3.47, 14.25], [2.46, 0.0, 15.22], [5.6, 6.66, 15.51], [3.14, 2.22, 16.47], [3.14, 6.66, 16.47], [5.6, 1.25, 16.47], [0.68, 3.19, 16.47], [0.68, 6.66, 17.44], [3.82, 4.44, 17.73], [0.0, 0.0, 18.69], [0.0, 4.44, 18.69], [2.46, 0.97, 18.69], [3.82, 7.91, 18.69], [2.46, 4.44, 19.66], [5.6, 2.22, 19.95], [3.14, 6.66, 20.91], [3.14, 2.22, 20.91], [5.6, 5.69, 20.91], [0.68, 7.63, 20.91], [0.68, 2.22, 21.88], [3.82, 0.0, 22.17], [0.0, 4.44, 23.13], [0.03, 0.01, 23.09], [2.47, 5.41, 23.13], [3.8, 3.48, 23.12], [2.48, 8.87, 24.12], [5.63, 6.69, 24.32], [3.03, 2.21, 25.4], [3.31, 6.69, 25.41], [5.54, 1.32, 25.22], [0.62, 3.23, 25.36], [0.71, 6.52, 26.28], [3.83, 4.4, 26.61], [0.11, 8.77, 27.01], [6.1, 4.55, 27.73], [2.36, 0.91, 27.58], [3.98, 8.0, 27.64], [2.26, 4.64, 28.32], [0.2, 4.37, 49.46], [0.29, 2.08, 48.85], [5.59, 4.99, 48.92], [2.59, 2.67, 48.36], [6.24, 2.31, 46.5], [2.25, 2.91, 45.92], [5.38, 2.91, 45.88], [0.33, 6.48, 45.26], [1.82, 3.26, 43.54], [4.08, 3.79, 42.88], [0.94, 3.8, 42.88], [0.06, 4.33, 42.22], [3.84, 4.05, 40.47], [6.1, 4.59, 39.81], [0.87, 1.63, 39.81], [2.08, 5.12, 39.15], [5.86, 4.85, 37.4], [6.02, 2.42, 36.74], [4.98, 5.38, 36.74], [2.01, 2.95, 36.08], [5.59, 2.66, 34.34], [1.56, 3.29, 33.72], [4.71, 3.28, 33.76], [5.97, 6.8, 33.04], [1.06, 3.59, 31.25], [3.54, 4.16, 30.82], [0.28, 4.14, 30.5], [5.75, 4.71, 29.74], [2.29, 7.33, 49.46], [2.39, 5.04, 48.85], [1.4, 7.95, 48.92], [4.68, 5.63, 48.36], [2.06, 5.27, 46.5], [4.34, 5.87, 45.92], [1.2, 5.87, 45.88], [2.42, 0.56, 45.26], [3.91, 6.22, 43.54], [6.17, 6.75, 42.88], [3.03, 6.76, 42.88], [2.15, 7.29, 42.22], [5.93, 7.02, 40.47], [1.91, 7.55, 39.81], [2.96, 4.59, 39.81], [4.17, 8.08, 39.15], [1.67, 7.81, 37.4], [1.84, 5.38, 36.74], [0.79, 8.34, 36.74], [4.1, 5.91, 36.08], [1.4, 5.64, 34.35], [3.69, 6.26, 33.72], [0.55, 6.23, 33.7], [1.81, 0.96, 33.11], [3.38, 6.49, 31.32], [5.59, 7.12, 30.68], [2.45, 7.09, 30.77], [1.53, 7.68, 30.24], [4.39, 1.41, 49.46], [4.48, 8.0, 48.85], [3.5, 2.03, 48.92], [0.5, 8.59, 48.36], [4.15, 8.23, 46.5], [0.15, 8.83, 45.92], [3.29, 8.84, 45.88], [4.52, 3.52, 45.26], [6.01, 0.3, 43.54], [1.99, 0.83, 42.88], [5.13, 0.84, 42.88], [4.25, 1.37, 42.22], [1.75, 1.09, 40.47], [4.01, 1.63, 39.81], [5.05, 7.55, 39.81], [6.27, 2.16, 39.15], [3.77, 1.89, 37.4], [3.93, 8.34, 36.74], [2.89, 2.42, 36.74], [6.19, 8.87, 36.08], [3.53, 8.62, 34.34], [5.83, 0.29, 33.69], [2.67, 0.35, 33.73], [3.84, 3.91, 33.17], [5.56, 0.52, 31.26], [1.53, 1.12, 30.71], [4.62, 1.22, 30.85], [3.71, 1.9, 30.44]], "relaxed_positions_A": [[5.27, 6.66, 6.54], [3.24, 2.3, 8.03], [3.23, 6.68, 7.88], [5.52, 1.34, 7.45], [0.81, 3.15, 7.52], [0.6, 6.74, 8.31], [3.87, 4.52, 8.92], [6.22, 0.06, 9.6], [0.17, 4.4, 9.69], [2.38, 0.93, 9.87], [3.82, 7.94, 9.92], [2.46, 4.44, 10.84], [5.61, 2.23, 11.05], [3.14, 6.66, 12.03], [3.14, 2.22, 12.03], [5.6, 5.69, 12.03], [0.68, 7.63, 12.03], [0.68, 2.22, 13.0], [3.82, 0.0, 13.28], [0.0, 4.44, 14.25], [0.0, 0.0, 14.25], [2.46, 5.41, 14.25], [3.82, 3.47, 14.25], [2.46, 0.0, 15.22], [5.6, 6.66, 15.51], [3.14, 2.22, 16.47], [3.14, 6.66, 16.47], [5.6, 1.25, 16.47], [0.68, 3.19, 16.47], [0.68, 6.66, 17.44], [3.82, 4.44, 17.73], [0.0, 0.0, 18.69], [0.0, 4.44, 18.69], [2.46, 0.97, 18.69], [3.82, 7.91, 18.69], [2.46, 4.44, 19.66], [5.6, 2.22, 19.95], [3.14, 6.66, 20.91], [3.14, 2.22, 20.91], [5.6, 5.69, 20.91], [0.68, 7.63, 20.91], [0.68, 2.22, 21.88], [3.82, 0.0, 22.17], [0.02, 4.45, 23.11], [0.02, 0.02, 23.09], [2.48, 5.44, 23.15], [3.8, 3.48, 23.14], [2.48, 8.88, 24.12], [5.64, 6.7, 24.33], [2.99, 2.23, 25.36], [3.35, 6.73, 25.44], [5.54, 1.34, 25.23], [0.61, 3.26, 25.37], [0.71, 6.55, 26.31], [3.84, 4.41, 26.64], [0.14, 8.81, 27.01], [6.11, 4.57, 27.74], [2.36, 0.95, 27.61], [3.98, 8.04, 27.68], [2.27, 4.7, 28.34], [0.22, 4.33, 49.45], [0.31, 2.04, 48.84], [5.61, 4.95, 48.91], [2.61, 2.63, 48.36], [6.26, 2.27, 46.49], [2.27, 2.87, 45.91], [5.4, 2.87, 45.87], [0.35, 6.44, 45.25], [1.84, 3.22, 43.53], [4.1, 3.75, 42.87], [0.96, 3.76, 42.87], [0.08, 4.29, 42.21], [3.86, 4.01, 40.46], [6.12, 4.54, 39.8], [0.89, 1.59, 39.8], [2.1, 5.08, 39.14], [5.88, 4.81, 37.4], [6.04, 2.38, 36.73], [5.0, 5.34, 36.73], [2.02, 2.91, 36.07], [5.6, 2.62, 34.35], [1.58, 3.26, 33.72], [4.73, 3.25, 33.77], [5.97, 6.77, 33.05], [1.07, 3.57, 31.29], [3.54, 4.13, 30.82], [0.29, 4.12, 30.54], [5.76, 4.69, 29.78], [2.31, 7.29, 49.45], [2.41, 5.0, 48.84], [1.42, 7.91, 48.91], [4.7, 5.59, 48.36], [2.08, 5.23, 46.49], [4.36, 5.83, 45.91], [1.21, 5.83, 45.87], [2.44, 0.52, 45.25], [3.93, 6.18, 43.53], [6.19, 6.71, 42.87], [3.05, 6.72, 42.87], [2.17, 7.25, 42.21], [5.95, 6.97, 40.46], [1.93, 7.51, 39.8], [2.98, 4.55, 39.8], [4.19, 8.04, 39.14], [1.69, 7.77, 37.4], [1.86, 5.34, 36.73], [0.81, 8.3, 36.73], [4.12, 5.87, 36.07], [1.41, 5.61, 34.36], [3.69, 6.24, 33.72], [0.55, 6.19, 33.7], [1.81, 0.93, 33.12], [3.37, 6.47, 31.35], [5.58, 7.09, 30.67], [2.43, 7.07, 30.8], [1.52, 7.66, 30.27], [4.41, 1.37, 49.45], [4.5, 7.96, 48.84], [3.52, 1.99, 48.91], [0.52, 8.55, 48.36], [4.17, 8.19, 46.49], [0.17, 8.79, 45.91], [3.31, 8.79, 45.87], [4.53, 3.48, 45.25], [6.03, 0.26, 43.53], [2.0, 0.79, 42.87], [5.15, 0.79, 42.87], [4.27, 1.33, 42.21], [1.77, 1.05, 40.46], [4.02, 1.58, 39.8], [5.07, 7.51, 39.8], [6.28, 2.12, 39.14], [3.79, 1.85, 37.4], [3.95, 8.3, 36.73], [2.91, 2.38, 36.73], [6.21, 8.83, 36.07], [3.54, 8.59, 34.36], [5.83, 0.26, 33.7], [2.68, 0.32, 33.74], [3.86, 3.89, 33.17], [5.55, 0.49, 31.3], [1.51, 1.11, 30.71], [4.61, 1.19, 30.9], [3.7, 1.87, 30.5]], "largest_force_eV_per_A": 0.043}, "notes_on_the_results": {"warnings": ["ZnSe₂'s bare levels, and so the dipole, are those of its partly filled plane, and may be far from a real surface's. So may the line-up, where the crystals hardly bond."]}, "run_times": ["structure search with the learned potential PET-MAD and D3 (144 atoms): 369 s on 16 vCPUs (AMD EPYC).", "r²SCAN+rVV10 potentials and edges of a bulk crystal in our DFT code, 2 runs (4 to 12 atoms): 4 to 5 s each on 16 vCPUs (AMD EPYC).", "HSE06 band edges of a bulk crystal in our DFT code, 2 runs (4 to 12 atoms): 8 to 35 s each on 16 vCPUs (Intel Xeon).", "r²SCAN+rVV10 relaxation of a slab in our DFT code, 3 runs (60 to 144 atoms): 65 to 796 s each on 16 vCPUs (Intel Xeon).", "r²SCAN+rVV10 single point of a slab in our DFT code, 3 runs (60 to 144 atoms): 101 to 356 s each on 16 vCPUs (AMD EPYC, Intel Xeon)."]}